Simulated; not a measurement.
{"material": "Pnma PrScO₃(001) on Pbcm TlF(001)", "family": "junctions of semiconductors and insulators", "design": {"substrate": "TlF", "film": "PrScO3", "fit": 1}, "method": "One abrupt interface between two stoichiometric slabs in vacuum, at 0 K, with the film strained to the substrate. Indices are on the axes of each space group's standard setting. Each crystal was relaxed beforehand in r²SCAN+rVV10 in VASP. The learned potential PET-MAD ranked its faces and endings, and with D3 chose the arrangement, and but for magnetic metals and some other magnets set the film's thinning and inner displacements and each slab's far face, which DFT holds as they are. r²SCAN+rVV10 in our DFT code (PAW, 480 eV, dipole correction) relaxed up to 6 Å on each side of the interface, and the same atoms of each slab alone, for up to three pairs of endings. The values are those of the pair with the highest work of separation less the cost of its two cuts, which is the potential's less what the bare slabs gain in DFT. Band edges are those of the unstrained bulk crystals in HSE06, plus any spin–orbit shift from r²SCAN in VASP, lined up by the atoms' potentials in each slab's middle, and followed to the interface along any field there.", "check_against_measurements": {"summary": "The valence offsets were compared with published measurements on 103 pairs, whatever face was measured, and the conduction offsets on 40, many of them derived from measured gaps. They were 0.91 and 0.93 eV off (root mean square). Half of the valence offsets were within 0.38 eV, but 19 missed by over 1 eV, and the worst by 3.9 eV. Sorted afterwards, those with a face that is said to be made neutral by a partly filled plane, or with a warning of a field, did no better than predicting no change, and those with a gap of over 6 eV were about 1.2 eV off. The work and the dipole are unchecked. About a fifth of the library was added after this comparison: most of its magnets, ordered alloys and semimetals, every crystal of over 24 atoms, and those with Pr, Nd or a noble gas.", "properties": {"valence offset": {"bar": "missed, with a mean error in a change of 0.92 eV, against a bar of 0.35 and 1.76 for predicting no change", "least_change_taken_as_resolved": "0.95 eV"}, "conduction offset": {"bar": "missed, with a mean error in a change of 0.70 eV, against a bar of 0.35 and 1.42 for predicting no change", "least_change_taken_as_resolved": "0.95 eV"}}}, "warnings": ["The 4f electrons of Pr are held in the core, as for a trivalent atom, by pslibrary's PAW files with an added f projector that was set by agreement with VASP.", "In real PrScO₃, 4f levels can lie inside this gap, which may then be narrower by over 1 eV, with a higher valence edge, and neither code has them.", "Nothing tests how far the two crystals would react in time, or whether this interface could be grown. Other faces, endings or oxygen contents can give very different values."], "caution": "Some of these results are doubtful; see the notes after them.", "substrate": {"formula": "TlF", "space_group": "Pbcm", "lattice_lengths_A": [6.046, 5.356, 5.044], "face": "(001)", "cells_in_the_ending": 1, "outer_planes_before_relaxing": "Tl₂F₂, Tl₂F₂ at 2.5 Å", "on_the_relaxed_bare_face": "each element's outermost atom lies at a depth of 0.0 Å for Tl and 0.1 Å for F", "hse06_gap_eV": 3.49, "r2scan_rvv10_gap_without_spin_orbit_coupling_eV": 3.12, "spin_orbit_coupling_included": true, "bare_ionisation_energy_eV": 6.34, "bare_electron_affinity_eV": 2.84}, "film": {"formula": "PrScO3", "space_group": "Pnma", "lattice_lengths_A": [5.805, 8.038, 5.608], "face": "(001)", "cells_in_the_ending": 1, "outer_planes_before_relaxing": "O₂, O at 0.5 Å, Pr₂Sc₂ at 1.1 Å, O at 1.7 Å", "on_the_relaxed_bare_face": "each element's outermost atom lies at a depth of 0.0 Å for O, 0.8 Å for Pr and 0.9 Å for Sc", "note": "The lattice lengths are the unstrained crystal's, and the bare levels the strained film's.", "hse06_gap_eV": 6.07, "r2scan_rvv10_gap_without_spin_orbit_coupling_eV": 4.87, "spin_orbit_coupling_included": true, "bare_ionisation_energy_eV": 6.58, "bare_electron_affinity_eV": 0.52}, "fit": "2 cells of PrScO₃(001) on 3 of TlF(001), with [100] along [100], in 97.1 Å² and 236 atoms; the film is strained by +4.2% and −0.1% in the plane and −1.5% along its normal", "values": {"valence_offset_eV": 0.02, "conduction_offset_eV": 2.59, "work_of_separation_J_per_m2": 1.32, "shortest_distance_across_A": 2.11, "interface_dipole_eV": 0.27, "alignment": "between types I and II, as the two valence edges are nearly level"}, "standard_errors": {}, "definitions": {"valence_offset_eV": "The film's valence edge less the substrate's.", "conduction_offset_eV": "The film's conduction edge less the substrate's.", "work_of_separation_J_per_m2": "The energy to part the interface into two relaxed slabs, with the film still strained.", "shortest_distance_across_A": "The shortest distance between an atom of the substrate and one of the film.", "interface_dipole_eV": "How far joining raises the film's levels against the substrate's, from where a common vacuum level puts them."}, "search": ["the learned potential PET-MAD, with D3's dispersion, relaxed 32 placings, and has a work of separation of 1.29 J/m² for this one", "TlF ends, before relaxing and in one cell of its face, in Tl₂F₂, Tl₂F₂ at 2.5 Å", "PrScO₃ ends, before relaxing and in one cell of its face, in O₂, O at 0.5 Å, Pr₂Sc₂ at 1.1 Å, O at 1.7 Å", "the potential has no spin, and was given La in place of Pr"], "other_endings": [], "bonding": "shortest distance across 2.11 Å (Sc–F, the film's atom first); contacts within 1.17 times their covalent radii and 0.7 Å of both atoms' shortest: Sc–F 4.1 per nm² at 2.11–2.13 Å, O–Tl 5.1 per nm² at 2.31–2.33 Å, Pr–F 5.1 per nm² at 2.40–2.62 Å", "structure": {"cell_A": [[0.0, 6.046, 0.0], [-16.067, 0.0, 0.0], [0.0, 0.0, 51.84]], "symbols": "Tl Tl F F Tl Tl F F Tl Tl F F Tl Tl F F Tl Tl F F Tl Tl F F Tl Tl F F Tl Tl F F Tl Tl F F Tl Tl F F Tl Tl F F Tl Tl F F Tl Tl F F Tl Tl F F Tl Tl F F Tl Tl F F Tl Tl F F Tl Tl F F Tl Tl F F Tl Tl F F Tl Tl F F Tl Tl F F Tl Tl F F Tl Tl F F O O O Pr Sc Sc Pr O O O O O O Pr Sc Sc Pr O O O O O O Pr Sc Sc Pr O O O O O O Pr Sc Sc Pr O O O O O O Pr Sc Sc Pr O O O O O O Pr Sc Sc Pr O O O O O O Pr Sc Sc Pr O O O O O O Pr Sc Sc Pr O O O O O O Pr Sc Sc Pr O O O O O O Pr Sc Sc Pr O O O O O O Pr Sc Sc Pr O O O O O O Pr Sc Sc Pr O O O O O O Pr Sc Sc Pr O O O O O O Pr Sc Sc Pr O O O", "substrate_atoms": 96, "positions_from_the_learned_potential_A": [[-8.04, 4.52, 6.62], [-10.72, 1.53, 6.61], [-10.47, 3.91, 6.74], [-7.79, 2.14, 6.73], [-8.11, 1.45, 9.18], [-5.44, 4.59, 9.19], [-5.64, 2.13, 9.12], [-8.32, 3.91, 9.13], [-7.96, 4.61, 11.74], [-10.64, 1.44, 11.74], [-10.37, 3.86, 11.74], [-7.7, 2.19, 11.74], [-8.1, 1.44, 14.26], [-5.43, 4.61, 14.26], [-5.69, 2.19, 14.26], [-8.37, 3.86, 14.26], [-7.96, 4.61, 16.78], [-10.64, 1.44, 16.78], [-10.37, 3.86, 16.78], [-7.7, 2.19, 16.78], [-8.1, 1.44, 19.31], [-5.43, 4.61, 19.31], [-5.69, 2.19, 19.31], [-8.37, 3.86, 19.31], [-8.03, 4.58, 21.75], [-10.63, 1.49, 21.75], [-10.42, 3.87, 21.84], [-7.69, 2.21, 21.79], [-8.63, 2.33, 24.96], [-6.22, 5.43, 24.63], [-6.06, 3.34, 26.13], [-8.55, 4.9, 25.41], [-2.69, 4.52, 6.62], [-5.36, 1.53, 6.61], [-5.11, 3.91, 6.74], [-2.43, 2.14, 6.73], [-2.76, 1.45, 9.18], [-0.09, 4.59, 9.19], [-0.28, 2.13, 9.12], [-2.97, 3.91, 9.13], [-2.61, 4.61, 11.74], [-5.29, 1.44, 11.74], [-5.02, 3.86, 11.74], [-2.34, 2.19, 11.74], [-2.75, 1.44, 14.26], [-0.07, 4.61, 14.26], [-0.34, 2.19, 14.26], [-3.01, 3.86, 14.26], [-2.61, 4.61, 16.78], [-5.29, 1.44, 16.78], [-5.02, 3.86, 16.78], [-2.34, 2.19, 16.78], [-2.75, 1.44, 19.31], [-0.07, 4.61, 19.31], [-0.34, 2.19, 19.31], [-3.01, 3.86, 19.31], [-2.66, 4.53, 21.79], [-5.32, 1.51, 21.77], [-5.01, 3.89, 21.83], [-2.34, 2.18, 21.8], [-3.02, 0.99, 24.64], [-0.42, 3.73, 24.85], [-0.5, 1.36, 24.42], [-2.96, 3.23, 26.11], [-13.4, 4.52, 6.62], [-0.01, 1.53, 6.61], [-15.82, 3.91, 6.74], [-13.14, 2.14, 6.73], [-13.47, 1.45, 9.18], [-10.8, 4.59, 9.19], [-11.0, 2.13, 9.12], [-13.68, 3.91, 9.13], [-13.32, 4.61, 11.74], [-16.0, 1.44, 11.74], [-15.73, 3.86, 11.74], [-13.05, 2.19, 11.74], [-13.46, 1.44, 14.26], [-10.78, 4.61, 14.26], [-11.05, 2.19, 14.26], [-13.73, 3.86, 14.26], [-13.32, 4.61, 16.78], [-16.0, 1.44, 16.78], [-15.73, 3.86, 16.78], [-13.05, 2.19, 16.78], [-13.46, 1.44, 19.31], [-10.78, 4.61, 19.31], [-11.05, 2.19, 19.31], [-13.73, 3.86, 19.31], [-13.37, 4.49, 21.85], [-16.05, 1.31, 21.81], [-15.71, 3.69, 22.4], [-13.02, 2.14, 21.79], [-14.0, 0.95, 24.66], [-10.86, 5.41, 24.62], [-11.01, 3.31, 26.13], [-14.13, 3.22, 26.08], [-14.71, 4.19, 45.23], [-2.33, 4.19, 45.22], [-12.53, 2.39, 44.7], [-0.49, 5.38, 44.44], [-2.51, 2.38, 44.35], [-14.53, 2.38, 44.36], [-12.53, 4.91, 44.49], [-0.49, 1.82, 44.19], [-14.14, 0.34, 43.33], [-10.93, 0.35, 43.33], [-14.26, 3.28, 42.61], [-10.81, 3.28, 42.59], [-0.49, 4.91, 42.18], [-12.54, 1.76, 41.76], [-2.5, 5.18, 41.62], [-14.54, 5.17, 41.64], [-0.49, 2.47, 41.54], [-12.54, 5.37, 41.09], [-14.99, 0.89, 40.51], [-2.05, 0.91, 40.52], [-14.96, 3.91, 39.95], [-2.05, 3.96, 39.93], [-12.54, 2.36, 39.42], [-0.47, 5.5, 38.94], [-2.5, 2.13, 38.85], [-14.55, 2.13, 38.85], [-12.57, 4.81, 38.76], [-0.5, 1.9, 38.28], [-14.15, 0.34, 37.75], [-10.99, 0.3, 37.78], [-14.15, 3.37, 37.19], [-10.98, 3.32, 37.16], [-0.5, 4.92, 36.66], [-12.57, 1.78, 36.18], [-2.5, 5.15, 36.09], [-14.55, 5.15, 36.09], [-0.47, 2.47, 36.0], [-12.54, 5.38, 35.52], [-14.95, 0.89, 34.99], [-2.05, 0.93, 35.01], [-14.96, 3.91, 34.43], [-2.05, 3.96, 34.4], [-12.54, 2.36, 33.9], [-0.47, 5.5, 33.42], [-2.5, 2.13, 33.33], [-14.55, 2.13, 33.33], [-12.57, 4.81, 33.23], [-0.5, 1.9, 32.75], [-14.15, 0.34, 32.23], [-10.99, 0.3, 32.25], [-14.13, 3.37, 31.67], [-10.98, 3.35, 31.66], [-0.5, 4.93, 31.1], [-12.55, 1.78, 30.65], [-2.52, 5.16, 30.57], [-14.56, 5.16, 30.55], [-0.51, 2.51, 30.42], [-12.55, 5.38, 29.99], [-14.94, 0.95, 29.54], [-2.14, 0.95, 29.54], [-14.94, 4.0, 28.85], [-2.13, 4.0, 28.86], [-12.56, 2.39, 28.36], [-0.51, 5.59, 27.86], [-2.51, 2.08, 27.81], [-14.57, 2.08, 27.82], [-12.61, 4.82, 27.71], [-0.5, 1.96, 27.54], [-14.36, 0.23, 26.87], [-10.88, 0.2, 26.84], [-6.68, 4.19, 45.23], [-10.36, 4.19, 45.22], [-4.5, 2.39, 44.7], [-8.52, 5.38, 44.44], [-10.54, 2.38, 44.35], [-6.5, 2.38, 44.36], [-4.5, 4.91, 44.49], [-8.52, 1.82, 44.19], [-6.11, 0.34, 43.33], [-2.9, 0.35, 43.33], [-6.22, 3.28, 42.61], [-2.78, 3.28, 42.59], [-8.52, 4.91, 42.18], [-4.5, 1.76, 41.76], [-10.53, 5.18, 41.62], [-6.51, 5.17, 41.64], [-8.52, 2.47, 41.54], [-4.5, 5.37, 41.09], [-6.95, 0.89, 40.51], [-10.08, 0.91, 40.52], [-6.92, 3.91, 39.95], [-10.09, 3.96, 39.93], [-4.51, 2.36, 39.42], [-8.5, 5.5, 38.94], [-10.53, 2.13, 38.85], [-6.52, 2.13, 38.85], [-4.53, 4.81, 38.76], [-8.53, 1.9, 38.28], [-6.12, 0.34, 37.75], [-2.96, 0.3, 37.78], [-6.12, 3.37, 37.19], [-2.95, 3.32, 37.16], [-8.53, 4.92, 36.66], [-4.53, 1.78, 36.18], [-10.54, 5.15, 36.09], [-6.52, 5.15, 36.09], [-8.5, 2.47, 36.0], [-4.51, 5.38, 35.52], [-6.92, 0.89, 34.99], [-10.08, 0.93, 35.01], [-6.92, 3.91, 34.43], [-10.09, 3.96, 34.4], [-4.51, 2.36, 33.9], [-8.5, 5.5, 33.42], [-10.53, 2.13, 33.33], [-6.52, 2.13, 33.33], [-4.53, 4.81, 33.23], [-8.53, 1.9, 32.75], [-6.12, 0.34, 32.23], [-2.96, 0.3, 32.25], [-6.09, 3.37, 31.67], [-2.94, 3.35, 31.66], [-8.54, 4.93, 31.11], [-4.52, 1.79, 30.64], [-10.54, 5.14, 30.55], [-6.53, 5.15, 30.53], [-8.53, 2.48, 30.41], [-4.53, 5.38, 29.99], [-6.94, 0.92, 29.46], [-10.15, 0.93, 29.48], [-6.96, 3.92, 28.87], [-10.12, 3.93, 28.87], [-4.52, 2.39, 28.36], [-8.54, 5.45, 27.81], [-10.6, 2.01, 27.77], [-6.48, 2.02, 27.74], [-4.45, 4.82, 27.7], [-8.54, 1.89, 27.29], [-6.19, 0.2, 26.83], [-2.7, 0.23, 26.87]], "relaxed_positions_A": [[-8.04, 4.52, 6.62], [-10.72, 1.53, 6.61], [-10.47, 3.91, 6.74], [-7.79, 2.14, 6.73], [-8.11, 1.45, 9.18], [-5.44, 4.59, 9.19], [-5.64, 2.13, 9.12], [-8.32, 3.91, 9.13], [-7.96, 4.61, 11.74], [-10.64, 1.44, 11.74], [-10.37, 3.86, 11.74], [-7.7, 2.19, 11.74], [-8.1, 1.44, 14.26], [-5.43, 4.61, 14.26], [-5.69, 2.19, 14.26], [-8.37, 3.86, 14.26], [-7.96, 4.61, 16.78], [-10.64, 1.44, 16.78], [-10.37, 3.86, 16.78], [-7.7, 2.19, 16.78], [-8.1, 1.44, 19.31], [-5.43, 4.61, 19.31], [-5.69, 2.19, 19.31], [-8.37, 3.86, 19.31], [-8.03, 4.57, 21.76], [-10.66, 1.5, 21.75], [-10.41, 3.86, 21.74], [-7.7, 2.21, 21.72], [-8.58, 2.36, 25.0], [-6.24, 5.47, 24.68], [-5.99, 3.37, 26.16], [-8.52, 4.86, 25.55], [-2.69, 4.52, 6.62], [-5.36, 1.53, 6.61], [-5.11, 3.91, 6.74], [-2.43, 2.14, 6.73], [-2.76, 1.45, 9.18], [-0.09, 4.59, 9.19], [-0.28, 2.13, 9.12], [-2.97, 3.91, 9.13], [-2.61, 4.61, 11.74], [-5.29, 1.44, 11.74], [-5.02, 3.86, 11.74], [-2.34, 2.19, 11.74], [-2.75, 1.44, 14.26], [-0.07, 4.61, 14.26], [-0.34, 2.19, 14.26], [-3.01, 3.86, 14.26], [-2.61, 4.61, 16.78], [-5.29, 1.44, 16.78], [-5.02, 3.86, 16.78], [-2.34, 2.19, 16.78], [-2.75, 1.44, 19.31], [-0.07, 4.61, 19.31], [-0.34, 2.19, 19.31], [-3.01, 3.86, 19.31], [-2.59, 4.49, 21.84], [-5.3, 1.52, 21.78], [-5.02, 3.89, 21.75], [-2.37, 2.13, 21.76], [-3.0, 0.87, 24.66], [-0.48, 3.51, 25.29], [-0.5, 1.32, 24.41], [-3.03, 3.26, 26.14], [-13.4, 4.52, 6.62], [-0.01, 1.53, 6.61], [-15.82, 3.91, 6.74], [-13.14, 2.14, 6.73], [-13.47, 1.45, 9.18], [-10.8, 4.59, 9.19], [-11.0, 2.13, 9.12], [-13.68, 3.91, 9.13], [-13.32, 4.61, 11.74], [-16.0, 1.44, 11.74], [-15.73, 3.86, 11.74], [-13.05, 2.19, 11.74], [-13.46, 1.44, 14.26], [-10.78, 4.61, 14.26], [-11.05, 2.19, 14.26], [-13.73, 3.86, 14.26], [-13.32, 4.61, 16.78], [-16.0, 1.44, 16.78], [-15.73, 3.86, 16.78], [-13.05, 2.19, 16.78], [-13.46, 1.44, 19.31], [-10.78, 4.61, 19.31], [-11.05, 2.19, 19.31], [-13.73, 3.86, 19.31], [-13.42, 4.48, 21.84], [-16.05, 1.33, 21.8], [-15.77, 3.74, 21.84], [-13.04, 2.14, 21.73], [-13.99, 0.88, 24.69], [-10.78, 5.43, 24.66], [-11.04, 3.35, 26.16], [-14.0, 3.25, 26.14], [-14.69, 4.22, 45.19], [-2.31, 4.22, 45.18], [-12.52, 2.41, 44.66], [-0.47, 5.41, 44.4], [-2.49, 2.4, 44.31], [-14.52, 2.4, 44.32], [-12.52, 4.94, 44.45], [-0.47, 1.85, 44.15], [-14.13, 0.37, 43.29], [-10.91, 0.37, 43.29], [-14.24, 3.3, 42.57], [-10.79, 3.3, 42.55], [-0.47, 4.94, 42.14], [-12.52, 1.78, 41.72], [-2.48, 5.2, 41.58], [-14.52, 5.2, 41.6], [-0.47, 2.49, 41.5], [-12.52, 5.4, 41.05], [-14.97, 0.91, 40.47], [-2.03, 0.94, 40.48], [-14.94, 3.94, 39.91], [-2.04, 3.99, 39.89], [-12.52, 2.38, 39.38], [-0.46, 5.52, 38.9], [-2.49, 2.15, 38.81], [-14.53, 2.15, 38.81], [-12.55, 4.83, 38.72], [-0.48, 1.92, 38.24], [-14.13, 0.37, 37.71], [-10.97, 0.33, 37.74], [-14.13, 3.39, 37.15], [-10.97, 3.35, 37.12], [-0.49, 4.94, 36.62], [-12.55, 1.81, 36.14], [-2.49, 5.18, 36.05], [-14.54, 5.18, 36.05], [-0.45, 2.5, 35.96], [-12.52, 5.4, 35.48], [-14.94, 0.92, 34.95], [-2.03, 0.96, 34.97], [-14.94, 3.94, 34.39], [-2.04, 3.99, 34.36], [-12.52, 2.38, 33.86], [-0.46, 5.52, 33.38], [-2.49, 2.15, 33.29], [-14.53, 2.15, 33.29], [-12.55, 4.83, 33.19], [-0.48, 1.92, 32.71], [-14.13, 0.37, 32.19], [-10.97, 0.33, 32.21], [-14.11, 3.39, 31.63], [-10.98, 3.37, 31.62], [-0.49, 4.96, 31.07], [-12.52, 1.77, 30.67], [-2.51, 5.17, 30.55], [-14.53, 5.18, 30.53], [-0.49, 2.59, 30.42], [-12.54, 5.44, 29.95], [-15.0, 0.98, 29.5], [-2.05, 0.98, 29.51], [-14.94, 4.01, 28.84], [-2.1, 4.01, 28.84], [-12.54, 2.41, 28.4], [-0.49, 5.68, 27.95], [-2.52, 2.1, 27.82], [-14.53, 2.1, 27.83], [-12.59, 4.79, 27.7], [-0.48, 2.08, 27.36], [-14.34, 0.23, 26.88], [-10.87, 0.22, 26.84], [-6.66, 4.22, 45.19], [-10.34, 4.22, 45.18], [-4.49, 2.41, 44.66], [-8.51, 5.41, 44.4], [-10.52, 2.4, 44.31], [-6.48, 2.4, 44.32], [-4.49, 4.94, 44.45], [-8.5, 1.85, 44.15], [-6.09, 0.37, 43.29], [-2.88, 0.37, 43.29], [-6.21, 3.3, 42.57], [-2.76, 3.3, 42.55], [-8.5, 4.94, 42.14], [-4.49, 1.78, 41.72], [-10.51, 5.2, 41.58], [-6.49, 5.2, 41.6], [-8.5, 2.49, 41.5], [-4.49, 5.4, 41.05], [-6.94, 0.91, 40.47], [-10.07, 0.94, 40.48], [-6.91, 3.94, 39.91], [-10.07, 3.99, 39.89], [-4.49, 2.38, 39.38], [-8.49, 5.52, 38.9], [-10.52, 2.15, 38.81], [-6.5, 2.15, 38.81], [-4.52, 4.83, 38.72], [-8.52, 1.92, 38.24], [-6.1, 0.37, 37.71], [-2.94, 0.33, 37.74], [-6.1, 3.39, 37.15], [-2.93, 3.35, 37.12], [-8.52, 4.94, 36.62], [-4.52, 1.81, 36.14], [-10.52, 5.18, 36.05], [-6.5, 5.18, 36.05], [-8.49, 2.5, 35.96], [-4.49, 5.4, 35.48], [-6.91, 0.92, 34.95], [-10.07, 0.96, 34.97], [-6.91, 3.94, 34.39], [-10.07, 3.99, 34.36], [-4.49, 2.38, 33.86], [-8.49, 5.52, 33.38], [-10.52, 2.15, 33.29], [-6.5, 2.15, 33.29], [-4.52, 4.83, 33.19], [-8.52, 1.92, 32.71], [-6.1, 0.37, 32.19], [-2.94, 0.33, 32.21], [-6.06, 3.39, 31.63], [-2.93, 3.37, 31.61], [-8.52, 4.94, 31.08], [-4.51, 1.78, 30.66], [-10.53, 5.16, 30.52], [-6.51, 5.17, 30.51], [-8.52, 2.54, 30.39], [-4.5, 5.44, 29.94], [-6.94, 0.95, 29.46], [-10.1, 0.95, 29.47], [-6.95, 3.95, 28.85], [-10.1, 3.95, 28.85], [-4.5, 2.41, 28.4], [-8.52, 5.54, 27.86], [-10.59, 2.04, 27.77], [-6.45, 2.05, 27.76], [-4.44, 4.8, 27.69], [-8.52, 1.92, 27.27], [-6.16, 0.22, 26.84], [-2.68, 0.23, 26.88]], "largest_force_eV_per_A": 0.034}, "notes_on_the_results": {"warnings": ["The joined cell has rearranged, moving an atom of F in TlF by 2.2 Å, and another search could end elsewhere."]}, "run_times": ["structure search with the learned potential PET-MAD and D3 (236 atoms): 543 s on 16 vCPUs (AMD EPYC).", "r²SCAN+rVV10 potentials and edges of a bulk crystal in our DFT code, 2 runs (8 to 20 atoms): 4 to 6 s each on 16 vCPUs (AMD EPYC).", "HSE06 band edges of a bulk crystal in our DFT code (8 atoms): 8 s on 16 vCPUs (AMD EPYC).", "HSE06 band edges of a bulk crystal in our DFT code (20 atoms): 122 s on 60 vCPUs (AMD EPYC).", "r²SCAN+rVV10 relaxation of a slab in our DFT code, 3 runs (96 to 236 atoms): 63 to 2,297 s each on 16 vCPUs (AMD EPYC).", "r²SCAN+rVV10 single point of a slab in our DFT code, 3 runs (96 to 236 atoms): 78 to 448 s each on 16 vCPUs (AMD EPYC)."]}